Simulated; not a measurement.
{"series": "Adsorption of compounds of C on fluorinated monoclinic HfO₂(001), with 7.6 bridging F per nm²", "what_changes": "the ligands", "about": "These values are gathered from the members' own records, and the series may have further members that aren't given here. A pair of members is compared in the methods that have both. The methods disagree on it if two put it in opposite orders, each by more than any stated margin, and it's otherwise too close to tell if one is within that margin. Signs are counted likewise. A percentage is null where the mean size is within the margin. Agreement between methods doesn't show that they're right.", "quantities": [{"quantity": "adsorption energy, in eV", "methods_and_checks": ["Plane-wave PAW DFT, with one adsorbate in a periodic slab's cell. A learned potential proposed the poses, r²SCAN+rVV10 relaxed the best, and the other functionals took its lowest structure, which they relaxed again on metals and left as it was elsewhere, so another form may be lower in them. Each value is for the lowest structure found in which the adsorbate stays whole, counted from the clean slab and the free adsorbate, and is negative for binding. A member that reacted in every start, or in effect in its lowest structure, is missing. Reactions weren't searched for and no barrier was calculated, so a member with no remark on a lower product may be only metastable too. Members can also differ in their cell, as each one's coverage shows, and unlike surfaces in their slab's thickness and in how fully they're ended."], "members": [{"member": "CH4", "note": "0.9 per nm²; C partly bonded to the surface's Hf at 3.07 Å; counted from a metastable form of the clean slab; its class is unchecked against measurements", "r²SCAN+rVV10": -0.29, "rev-vdW-DF2": -0.19, "RPBE-D3": -0.19, "HSE06-D3": -0.27, "ωB97M-V": -0.3}, {"member": "CHF3", "note": "0.9 per nm²; F bonded to the surface's Hf at 2.39 Å; counted from a metastable form of the clean slab; its class is unchecked against measurements", "r²SCAN+rVV10": -0.64, "rev-vdW-DF2": -0.45, "RPBE-D3": -0.33, "HSE06-D3": -0.49, "ωB97M-V": -0.63}, {"member": "CF4", "note": "0.9 per nm²; F bonded to the surface's Hf at 2.55 Å; counted from a metastable form of the clean slab; its class is unchecked against measurements", "r²SCAN+rVV10": -0.42, "rev-vdW-DF2": -0.24, "RPBE-D3": -0.09, "HSE06-D3": -0.26, "ωB97M-V": -0.39}], "agreement": {"margin": 0.05, "all methods": {"on_each_member's_sign": {"agree": 3, "disagree": 0}, "on_each_pair's_order": {"agree": 2, "disagree": 1}}, "rev-vdW-DF2 against r²SCAN+rVV10": {"on_each_member's_sign": {"agree": 3, "disagree": 0}, "on_each_pair's_order": {"agree": 2, "disagree": 0, "too_close_to_tell": 1}, "mean_difference": 0.157, "mean_absolute_difference_as_percent_of_the_mean_size": 34.8, "mean_absolute_difference_in_changes_between_members_as_percent_of_their_mean_size": 25.7}, "RPBE-D3 against r²SCAN+rVV10": {"on_each_member's_sign": {"agree": 3, "disagree": 0}, "on_each_pair's_order": {"agree": 2, "disagree": 1}, "mean_difference": 0.247, "mean_absolute_difference_as_percent_of_the_mean_size": 54.8, "mean_absolute_difference_in_changes_between_members_as_percent_of_their_mean_size": 65.7}, "HSE06-D3 against r²SCAN+rVV10": {"on_each_member's_sign": {"agree": 3, "disagree": 0}, "on_each_pair's_order": {"agree": 2, "disagree": 0, "too_close_to_tell": 1}, "mean_difference": 0.11, "mean_absolute_difference_as_percent_of_the_mean_size": 24.4, "mean_absolute_difference_in_changes_between_members_as_percent_of_their_mean_size": 40.0}, "ωB97M-V against r²SCAN+rVV10": {"on_each_member's_sign": {"agree": 3, "disagree": 0}, "on_each_pair's_order": {"agree": 3, "disagree": 0}, "mean_difference": 0.01, "mean_absolute_difference_as_percent_of_the_mean_size": 3.7, "mean_absolute_difference_in_changes_between_members_as_percent_of_their_mean_size": 11.4}}}]}